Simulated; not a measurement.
{"material": "amorphous Si₆₈La₂₆Ti₆ oxynitride with 33% N", "family": "silicate, aluminate and oxynitride glasses", "design": {"Al": 0, "Mg": 0, "Sr": 0, "La": 26, "Y": 0, "Sc": 0, "Ta": 0, "Ti": 6, "nitrogen": 33}, "nominal_atomic_percent": {"Si": 26.1, "La": 9.98, "Ti": 2.3, "O": 41.28, "N": 20.33}, "method": "One small cell of this glass, which a learned potential quenched from the melt. r²SCAN in the DFT code relaxed the atoms without spin, in a cell whose volume the potential had set, and HSE06 was run on the result. A gap lies between a cell's highest filled and lowest empty levels at Γ, so tail and defect states count. The formation energy is from the elements' crystals and O₂ and N₂ molecules, with no correction. The quench is many orders of magnitude faster than any real melt's, and the glass has no hydrogen or pores, so a deposited film may be denser or lighter. This composition may crystallise, unmix or lose nitrogen when it is really melted.", "check_against_measurements": "None of these values has been checked against measurements.", "atoms_in_the_cell": {"La": 8, "N": 16, "O": 32, "Si": 20, "Ti": 2}, "shows_crystalline_order": false, "formation_energy_ev_per_atom": -2.479, "r2scan_gap_ev": 2.62, "hse06_gap_ev": 3.774, "relaxation": {"converged": true, "steps": 7, "energy_change_ev": -0.138, "largest_force_left_ev_per_angstrom": 0.049}, "structure_from_the_learned_potential": {"cubic_cell_side_angstrom": 10.241, "positions_angstrom": {"La": [[1.568, 8.136, 6.768], [5.615, 2.7, 8.821], [8.651, 8.411, 1.609], [3.571, 5.085, 4.944], [6.096, 1.465, 4.341], [0.881, 1.091, 5.097], [8.637, 4.745, 10.148], [8.684, 0.155, 8.653]], "N": [[10.147, 6.035, 8.509], [8.383, 5.266, 3.312], [4.087, 2.08, 0.643], [0.155, 6.352, 0.863], [1.214, 5.327, 3.299], [3.666, 0.309, 8.615], [5.919, 4.829, 0.128], [7.568, 2.55, 2.643], [4.062, 9.365, 1.014], [6.228, 7.748, 2.353], [1.773, 0.748, 10.233], [1.273, 2.94, 1.511], [5.494, 4.954, 3.166], [2.021, 5.089, 6.929], [9.31, 0.667, 1.091], [4.916, 8.804, 6.543]], "O": [[8.893, 1.605, 6.854], [6.584, 0.169, 1.841], [9.954, 9.224, 5.643], [2.31, 3.075, 4.204], [6.33, 10.24, 8.544], [7.617, 8.375, 6.625], [4.595, 7.1, 10.059], [7.698, 10.192, 4.593], [6.056, 6.665, 8.029], [2.703, 7.147, 1.746], [9.828, 3.999, 6.597], [5.986, 6.601, 5.392], [4.211, 3.791, 7.256], [7.507, 6.863, 10.19], [7.73, 3.299, 5.192], [5.315, 1.276, 6.554], [0.381, 7.683, 3.054], [1.112, 0.6, 2.847], [9.981, 3.1, 3.788], [0.946, 10.225, 7.691], [8.338, 7.679, 4.179], [3.241, 7.441, 4.941], [9.77, 8.514, 9.616], [7.614, 3.732, 7.94], [2.711, 9.884, 5.468], [3.484, 4.477, 1.535], [1.949, 2.305, 7.637], [2.073, 7.755, 9.536], [7.512, 2.097, 10.179], [0.003, 6.44, 5.868], [2.604, 3.937, 9.452], [4.756, 9.555, 3.74]], "Si": [[6.023, 6.432, 9.666], [7.797, 1.43, 1.415], [5.085, 4.733, 1.585], [0.728, 1.181, 1.388], [2.811, 3.222, 0.69], [8.462, 3.149, 6.698], [5.046, 10.235, 7.541], [6.152, 7.58, 6.691], [1.231, 6.576, 2.132], [0.439, 7.152, 9.648], [2.687, 3.819, 7.812], [8.391, 3.589, 3.645], [2.008, 0.87, 8.495], [1.201, 3.619, 3.13], [3.945, 8.903, 5.069], [5.403, 9.202, 2.178], [3.328, 7.869, 0.429], [3.546, 0.551, 0.169], [8.416, 8.929, 5.262], [0.367, 5.335, 7.072]], "Ti": [[6.658, 6.408, 3.593], [9.797, 6.311, 4.082]]}}, "structure_relaxed_by_dft": {"cubic_cell_side_angstrom": 10.241, "positions_angstrom": {"La": [[1.592, 8.161, 6.769], [5.591, 2.704, 8.829], [8.68, 8.414, 1.605], [3.576, 5.073, 4.97], [6.108, 1.427, 4.375], [0.871, 1.108, 5.108], [8.627, 4.803, 10.088], [8.688, 0.149, 8.65]], "N": [[10.166, 6.065, 8.483], [8.373, 5.252, 3.358], [4.11, 2.072, 0.682], [0.128, 6.399, 0.85], [1.172, 5.329, 3.277], [3.701, 0.368, 8.63], [5.912, 4.828, 0.117], [7.55, 2.521, 2.666], [4.068, 9.361, 1.006], [6.263, 7.756, 2.373], [1.782, 0.77, 10.231], [1.285, 2.928, 1.508], [5.513, 4.94, 3.153], [2.029, 5.09, 6.931], [9.296, 0.675, 1.078], [4.922, 8.813, 6.534]], "O": [[8.94, 1.631, 6.875], [6.591, 0.158, 1.835], [9.94, 9.203, 5.69], [2.303, 3.09, 4.192], [6.34, 10.174, 8.567], [7.612, 8.307, 6.64], [4.56, 7.083, 10.07], [7.7, 10.16, 4.652], [5.995, 6.641, 8.019], [2.67, 7.167, 1.749], [9.826, 4.025, 6.569], [5.946, 6.606, 5.374], [4.209, 3.785, 7.164], [7.462, 6.902, 10.151], [7.736, 3.265, 5.199], [5.353, 1.273, 6.588], [0.337, 7.677, 3.05], [1.089, 0.589, 2.848], [9.983, 3.084, 3.774], [0.978, 10.229, 7.689], [8.33, 7.657, 4.207], [3.222, 7.46, 4.945], [9.777, 8.537, 9.597], [7.627, 3.749, 7.943], [2.741, 9.918, 5.468], [3.482, 4.483, 1.538], [1.961, 2.312, 7.615], [2.073, 7.776, 9.534], [7.467, 2.093, 10.182], [0.056, 6.448, 5.853], [2.701, 3.895, 9.429], [4.758, 9.558, 3.724]], "Si": [[5.984, 6.426, 9.66], [7.779, 1.438, 1.404], [5.083, 4.712, 1.577], [0.718, 1.178, 1.389], [2.83, 3.211, 0.691], [8.469, 3.157, 6.706], [5.07, 10.232, 7.56], [6.129, 7.566, 6.688], [1.202, 6.582, 2.133], [0.441, 7.179, 9.637], [2.714, 3.814, 7.787], [8.388, 3.563, 3.653], [2.035, 0.891, 8.49], [1.198, 3.624, 3.118], [3.947, 8.91, 5.055], [5.415, 9.199, 2.168], [3.307, 7.878, 0.435], [3.543, 0.559, 0.187], [8.41, 8.884, 5.302], [0.381, 5.341, 7.056]], "Ti": [[6.646, 6.395, 3.601], [9.777, 6.309, 4.106]]}}, "run_times": ["a learned potential's quench at 7 K/ps in LAMMPS, 4 melts to a run, 4 runs (399 to 401 atoms): 4,222 to 4,498 s each on 4 vCPUs (AMD EPYC).", "a learned potential's quench of 6 small cells in LAMMPS (78 atoms): 209 s on 4 vCPUs (AMD EPYC).", "r²SCAN relaxation, 6 runs (78 to 81 atoms): 43 to 143 s each on 16 vCPUs (AMD EPYC, Intel Xeon).", "r²SCAN single point, 6 runs (78 to 81 atoms): 8 to 19 s each on 16 vCPUs (AMD EPYC, Intel Xeon).", "HSE06 single point, 6 runs (78 to 81 atoms): 13 to 33 s each on 16 vCPUs (AMD EPYC, Intel Xeon)."]}